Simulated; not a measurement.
{"material": "amorphous Ge₂₄Se₇₆", "family": "chalcogenide glasses", "design": {"Ge": 24, "As": 0, "Sb": 0, "Si": 0, "Ga": 0, "chalcogens": {"Se": 100}}, "nominal_atomic_percent": {"Ge": 24, "Se": 76.0}, "method": "One small cell of this glass, which a learned potential quenched from the melt. r²SCAN-D3 in the DFT code relaxed the atoms without spin, in a cell whose volume the potential had set, and HSE06 was run on the result. A gap lies between a cell's highest filled and lowest empty levels at Γ. The gap without tail states leaves about four orbitals per hundred atoms out of each band. The formation energy is from the elements' crystals, with no correction. The quench is many orders of magnitude faster than any real melt's, and the glass has no hydrogen or pores, so a deposited film may be denser or lighter. This composition may crystallise or unmix when it is really melted. In tests r²SCAN-D3 lowered the potential's resting cells by 20 to 75 meV/atom, so the potential's structures are approximate.", "check_against_measurements": "None of these values has been checked against measurements.", "atoms_in_the_cell": {"Ge": 19, "Se": 60}, "shows_crystalline_order": false, "formation_energy_ev_per_atom": -0.132, "r2scan_gap_ev": 0.924, "r2scan_gap_without_tail_states_ev": 1.953, "hse06_gap_ev": 1.404, "hse06_gap_without_tail_states_ev": 2.567, "relaxation": {"converged": true, "steps": 24, "energy_change_ev": -2.077, "largest_force_left_ev_per_angstrom": 0.043}, "structure_from_the_learned_potential": {"cubic_cell_side_angstrom": 13.749, "positions_angstrom": {"Ge": [[3.416, 8.929, 2.266], [1.276, 7.006, 8.481], [10.598, 13.417, 10.173], [11.705, 13.349, 2.733], [6.153, 4.758, 11.618], [11.65, 7.592, 7.589], [13.739, 3.61, 8.737], [8.78, 7.831, 5.538], [11.41, 12.24, 13.18], [8.66, 2.662, 10.163], [5.045, 8.23, 12.85], [1.85, 0.509, 8.262], [3.398, 11.468, 13.671], [0.188, 10.905, 1.494], [9.037, 0.969, 3.223], [3.517, 11.258, 7.76], [4.713, 1.56, 1.965], [5.643, 9.574, 5.233], [1.757, 2.941, 5.642]], "Se": [[8.463, 4.865, 11.029], [11.512, 4.177, 0.237], [3.347, 12.883, 9.485], [4.227, 11.128, 2.102], [12.393, 12.168, 11.041], [9.022, 8.562, 9.931], [8.942, 2.726, 7.784], [9.69, 4.196, 1.732], [3.141, 9.567, 12.297], [5.108, 3.073, 10.288], [12.84, 5.836, 1.202], [10.484, 5.492, 7.675], [10.536, 9.235, 6.283], [9.498, 12.438, 2.696], [0.502, 8.508, 10.138], [11.82, 8.488, 9.796], [12.232, 0.425, 0.572], [3.333, 1.921, 7.059], [11.947, 4.755, 9.773], [0.534, 13.029, 6.676], [8.645, 8.066, 12.105], [0.398, 1.524, 9.854], [6.141, 0.048, 0.763], [6.715, 1.398, 10.745], [6.808, 8.203, 6.804], [9.018, 12.445, 13.097], [5.141, 11.759, 6.092], [13.69, 7.099, 6.529], [11.18, 1.469, 4.13], [1.385, 10.841, 6.781], [10.618, 1.806, 11.203], [7.074, 1.072, 4.591], [3.103, 0.358, 3.266], [8.677, 2.164, 1.176], [13.422, 11.963, 3.579], [3.458, 7.661, 7.642], [2.741, 5.11, 5.435], [8.617, 12.251, 10.79], [1.448, 2.022, 3.429], [8.73, 0.397, 7.43], [3.888, 3.131, 0.369], [7.124, 10.122, 3.43], [4.985, 6.726, 10.991], [10.916, 13.377, 7.833], [1.248, 12.428, 0.009], [5.957, 4.249, 0.198], [11.871, 10.208, 0.532], [1.074, 8.726, 1.865], [6.979, 9.607, 12.886], [5.922, 2.85, 3.574], [4.754, 13.178, 12.682], [9.421, 5.564, 5.49], [1.777, 5.853, 3.427], [1.948, 4.86, 9.26], [13.276, 3.107, 6.453], [3.764, 8.307, 4.527], [4.656, 7.205, 1.193], [4.13, 9.356, 9.074], [8.355, 8.147, 3.219], [13.359, 4.912, 3.312]]}}, "structure_relaxed_by_dft": {"cubic_cell_side_angstrom": 13.749, "positions_angstrom": {"Ge": [[3.716, 8.877, 2.413], [1.298, 6.93, 8.757], [10.261, 13.054, 9.616], [11.99, 13.438, 2.156], [6.097, 4.603, 11.494], [11.56, 7.28, 7.941], [13.702, 3.505, 8.878], [8.76, 8.456, 6.092], [11.509, 12.007, 12.666], [8.335, 2.426, 9.769], [5.311, 8.024, 13.082], [1.604, 0.461, 8.363], [3.806, 11.408, 0.027], [0.429, 10.859, 1.249], [9.42, 1.216, 2.44], [3.015, 11.173, 7.777], [4.827, 1.721, 2.007], [5.662, 10.109, 5.524], [1.678, 2.838, 5.657]], "Se": [[8.36, 4.588, 10.744], [11.596, 4.874, 0.333], [2.943, 12.722, 9.573], [4.846, 10.902, 2.068], [12.198, 11.922, 10.405], [9.626, 8.473, 10.578], [8.135, 2.435, 7.383], [9.379, 4.456, 1.146], [3.602, 9.535, 12.388], [4.931, 3.015, 10.185], [12.171, 6.652, 1.719], [10.236, 5.375, 7.524], [10.569, 9.338, 7.395], [9.745, 12.606, 2.159], [0.463, 8.172, 10.574], [11.859, 7.264, 10.425], [12.496, 0.199, 13.64], [3.185, 1.74, 7.1], [11.874, 4.452, 9.975], [0.231, 13.094, 6.742], [8.892, 7.49, 12.62], [0.499, 1.56, 10.119], [6.286, 0.004, 1.131], [6.449, 1.273, 10.639], [6.817, 9.04, 7.326], [9.114, 12.297, 12.812], [4.481, 12.065, 6.128], [13.646, 7.172, 6.876], [11.587, 1.722, 3.313], [0.773, 10.808, 7.117], [10.427, 1.528, 10.432], [7.64, 1.381, 4.048], [3.258, 0.462, 3.285], [9.042, 2.299, 0.37], [13.46, 11.975, 3.229], [3.426, 7.477, 7.879], [2.478, 5.087, 5.297], [8.402, 11.947, 10.572], [1.396, 1.849, 3.478], [7.933, 0.105, 7.298], [3.895, 3.216, 0.419], [7.406, 11.192, 4.314], [5.272, 6.79, 11.057], [10.117, 12.986, 7.247], [1.677, 12.397, 13.701], [6.023, 4.203, 0.088], [12.273, 10.039, 0.029], [1.325, 8.825, 2.071], [7.446, 9.065, 13.555], [6.258, 3.119, 3.333], [5.171, 13.164, 12.914], [9.251, 6.222, 5.507], [1.456, 5.51, 3.271], [1.949, 4.716, 9.18], [13.232, 2.852, 6.605], [4.371, 8.318, 4.636], [4.552, 6.932, 1.301], [3.898, 9.409, 9.067], [8.665, 9.28, 3.873], [12.847, 5.877, 3.795]]}}, "run_times": ["a learned potential's quench at 0.5 K/ps in LAMMPS, 4 melts to a run, 4 runs (400 atoms): 5,751 to 5,779 s each on 4 vCPUs (AMD EPYC).", "a learned potential's quench of 6 small cells in LAMMPS (79 atoms): 156 s on 4 vCPUs (Intel Xeon).", "r²SCAN-D3 relaxation, 6 runs (79 to 80 atoms): 109 to 362 s each on 16 vCPUs (AMD EPYC, Intel Xeon).", "r²SCAN-D3 single point, 6 runs (79 to 80 atoms): 12 to 24 s each on 16 vCPUs (AMD EPYC, Intel Xeon).", "HSE06 single point, 6 runs (79 to 80 atoms): 32 to 70 s each on 16 vCPUs (AMD EPYC, Intel Xeon)."]}